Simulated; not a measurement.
{"series": "Adsorption of water and the alcohols, ROH, on bare β-Si₃N₄(10-10)", "what_changes": "the group R", "about": "These values are gathered from the members' own records, and the series may have further members that aren't given here. A pair of members is compared in the methods that have both. The methods disagree on it if two put it in opposite orders, each by more than any stated margin, and it's otherwise too close to tell if one is within that margin. Signs are counted likewise. A percentage is null where the mean size is within the margin. Agreement between methods doesn't show that they're right.", "quantities": [{"quantity": "adsorption energy, in eV", "methods_and_checks": ["Plane-wave PAW DFT, with one adsorbate in a periodic slab's cell. A learned potential proposed the poses, r²SCAN+rVV10 relaxed the best, and the other functionals took its lowest structure, which they relaxed again on metals and left as it was elsewhere, so another form may be lower in them. Each value is for the lowest structure found in which the adsorbate stays whole, counted from the clean slab and the free adsorbate, and is negative for binding. A member that reacted in every start, or in effect in its lowest structure, is missing. Reactions weren't searched for and no barrier was calculated, so a member with no remark on a lower product may be only metastable too. Members can also differ in their cell, as each one's coverage shows, and unlike surfaces in their slab's thickness and in how fully they're ended."], "members": [{"member": "H2O", "note": "0.8 per nm²; O bonded to the surface's Si at 1.87 Å; its class is unchecked against measurements", "r²SCAN+rVV10": -1.5, "rev-vdW-DF2": -1.34, "RPBE-D3": -1.2, "HSE06-D3": -1.47, "ωB97M-V": -1.51}, {"member": "MeOH", "note": "0.8 per nm²; O bonded to the surface's Si at 1.82 Å; its class is unchecked against measurements", "r²SCAN+rVV10": -1.91, "rev-vdW-DF2": -1.74, "RPBE-D3": -1.58, "HSE06-D3": -1.89, "ωB97M-V": -1.96}, {"member": "EtOH", "note": "0.8 per nm²; O bonded to the surface's Si at 1.80 Å, with 3 Si–N bonds of the slab opened; its class is unchecked against measurements", "r²SCAN+rVV10": -2.09, "rev-vdW-DF2": -1.91, "RPBE-D3": -1.78, "HSE06-D3": -2.08, "ωB97M-V": -2.15}], "agreement": {"margin": 0.05, "all methods": {"on_each_member's_sign": {"agree": 3, "disagree": 0}, "on_each_pair's_order": {"agree": 3, "disagree": 0}}, "rev-vdW-DF2 against r²SCAN+rVV10": {"on_each_member's_sign": {"agree": 3, "disagree": 0}, "on_each_pair's_order": {"agree": 3, "disagree": 0}, "mean_difference": 0.17, "mean_absolute_difference_as_percent_of_the_mean_size": 9.3, "mean_absolute_difference_in_changes_between_members_as_percent_of_their_mean_size": 3.4}, "RPBE-D3 against r²SCAN+rVV10": {"on_each_member's_sign": {"agree": 3, "disagree": 0}, "on_each_pair's_order": {"agree": 3, "disagree": 0}, "mean_difference": 0.313, "mean_absolute_difference_as_percent_of_the_mean_size": 17.1, "mean_absolute_difference_in_changes_between_members_as_percent_of_their_mean_size": 5.1}, "HSE06-D3 against r²SCAN+rVV10": {"on_each_member's_sign": {"agree": 3, "disagree": 0}, "on_each_pair's_order": {"agree": 3, "disagree": 0}, "mean_difference": 0.02, "mean_absolute_difference_as_percent_of_the_mean_size": 1.1, "mean_absolute_difference_in_changes_between_members_as_percent_of_their_mean_size": 3.4}, "ωB97M-V against r²SCAN+rVV10": {"on_each_member's_sign": {"agree": 3, "disagree": 0}, "on_each_pair's_order": {"agree": 3, "disagree": 0}, "mean_difference": -0.04, "mean_absolute_difference_as_percent_of_the_mean_size": 2.2, "mean_absolute_difference_in_changes_between_members_as_percent_of_their_mean_size": 8.5}}}]}